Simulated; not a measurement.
{"formula": "NbVW", "space_group": "Imma", "property": "orbital make-up of the electronic states", "method": {"name": "r²SCAN, with Löwdin's projections of the states", "program": "our DFT code", "known_error": "In our tests on 61 crystals, our DFT code and VASP agreed within 0.05 eV on a centre and 1 point on a share nine times in ten, but another choice of orbitals often changes a share by 10 to 60% of itself, and typically moves a centre by 0.1 eV, or by 0.3 for an early metal's d and 0.7 for a metal's p."}, "notes": ["Our DFT code projects the states on free atoms' orbitals, made orthogonal by Löwdin's method, and our own script averages over energy, so counts and shares are approximate.", "A shell's centre is the mean energy of the middle 80% of its filled states, over all its element's atoms, and its marks are the means around their 10% and 90% points. Its count includes its share of the bonds, so a formally empty shell has one too.", "Energies are from the Fermi level, and states are counted down to −17 eV. A shell may have gaps between its marks, so its centre is a mean and needn't be a level. Weight in a distant band can pull a mark far out, and the centre too.", "Densities of states are of both spins, and are converged to about 5%, except beside narrow peaks and in dips. Those at the Fermi level are averaged over about 0.1 eV, so beside a steep edge they take in its tail.", "The rest of the states lies in shells that aren't named, such as most elements' outer s, or in no orbital, as between the atoms. Most metals' empty p shells aren't projected on, so their neighbours' counts and shares take in part of that weight.", "These states are calculated without spin–orbit coupling, which would split W 5d."], "structure": {"cell": {"a": 5.127, "b": 5.215, "c": 7.292}, "sites": [["Nb", "4e", 0, 0.25, 0.625], ["V", "4c", 0.25, 0.25, 0.25], ["W", "4a", 0, 0, 0]], "relaxed_in": "r²SCAN", "starting_structure": "a guess, made by putting other elements into another crystal's structure, and relaxing or resizing it with learned potentials"}, "values": {"filled_shells": {"Nb 4d": {"electrons_per_atom": 4.1, "centre_eV": -2.02, "lower_mark_eV": -4.0, "upper_mark_eV": -0.8}, "V 3d": {"electrons_per_atom": 3.9, "centre_eV": -1.73, "lower_mark_eV": -3.8, "upper_mark_eV": -0.6}, "W 5d": {"electrons_per_atom": 5.0, "centre_eV": -2.52, "lower_mark_eV": -4.2, "upper_mark_eV": -1.1}}, "states_at_the_fermi_level_per_eV_per_atom": 0.45, "mean_states_per_eV_per_atom_in_ranges_from_the_fermi_level": {"−1.5 to 0 eV": 1.15, "−0.3 to 0 eV": 0.39, "0 to 0.3 eV": 0.51, "0 to 1.5 eV": 1.0}, "shares_at_the_fermi_level_percent": {"V 3d": 45, "Nb 4d": 25, "W 5d": 21, "the rest": 10}, "states_at_the_fermi_level_per_eV_per_atom_of_its_element": {"Nb 4d": 0.33, "V 3d": 0.6, "W 5d": 0.28}}, "ground_state": {"method": "r²SCAN", "program": "our DFT code", "energy_above_hull_meV_per_atom": 13, "magnetic_order": "none"}, "notes_on_the_results": {"notes": ["Within 1.5 eV of the Fermi level the density of states, per eV and atom and averaged over about 0.1 eV, is highest (1.95) at −1.30 eV. It stays above half of that from −2.48 to −0.58 eV, which reaches beyond those 1.5 eV. Within 1.5 eV of the Fermi level it is lowest (0.32) at −0.35 eV."]}, "run_times": {"this_property": ["Our DFT code, r²SCAN single point with density of states (6 atoms, 9×9×9 k-mesh, 16×16×16 k-mesh for the density of states): 18 s on 16 vCPUs (AMD EPYC)."]}}